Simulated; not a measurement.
{"material": "P-3m1 CaMg₂N₂(10-11) on P6₃/mmc SrAgP(10-12)", "family": "junctions of semiconductors and insulators", "design": {"substrate": "SrAgP", "film": "CaMg2N2", "fit": 1}, "method": "One abrupt interface between two stoichiometric slabs in vacuum, at 0 K, with the film strained to the substrate. Indices are on the axes of each space group's standard setting. Each crystal was relaxed beforehand in r²SCAN+rVV10 in VASP. The learned potential PET-MAD ranked its faces and endings, and with D3 chose the arrangement, and but for magnetic metals and some other magnets set the film's thinning and inner displacements and each slab's far face, which DFT holds as they are. r²SCAN+rVV10 in our DFT code (PAW, 480 eV, dipole correction) relaxed up to 6 Å on each side of the interface, and the same atoms of each slab alone, for up to three pairs of endings. The values are those of the pair with the highest work of separation less the cost of its two cuts, which is the potential's less what the bare slabs gain in DFT. Band edges are those of the unstrained bulk crystals in HSE06, plus any spin–orbit shift from r²SCAN in VASP, lined up by the atoms' potentials in each slab's middle, and followed to the interface along any field there.", "check_against_measurements": {"summary": "The valence offsets were compared with published measurements on 103 pairs, whatever face was measured, and the conduction offsets on 40, many of them derived from measured gaps. They were 0.91 and 0.93 eV off (root mean square). Half of the valence offsets were within 0.38 eV, but 19 missed by over 1 eV, and the worst by 3.9 eV. Sorted afterwards, those with a face that is said to be made neutral by a partly filled plane, or with a warning of a field, did no better than predicting no change, and those with a gap of over 6 eV were about 1.2 eV off. The work and the dipole are unchecked. About a fifth of the library was added after this comparison: most of its magnets, ordered alloys and semimetals, every crystal of over 24 atoms, and those with Pr, Nd or a noble gas.", "properties": {"valence offset": {"bar": "missed, with a mean error in a change of 0.92 eV, against a bar of 0.35 and 1.76 for predicting no change", "least_change_taken_as_resolved": "0.95 eV"}, "conduction offset": {"bar": "missed, with a mean error in a change of 0.70 eV, against a bar of 0.35 and 1.42 for predicting no change", "least_change_taken_as_resolved": "0.95 eV"}}}, "warnings": ["Nothing tests how far the two crystals would react in time, or whether this interface could be grown. Other faces, endings or oxygen contents can give very different values."], "substrate": {"formula": "SrAgP", "space_group": "P6_3/mmc", "lattice_lengths_A": [4.394, 4.394, 8.251], "face": "(10-12)", "cells_in_the_ending": 1, "outer_planes_before_relaxing": "AgP, Sr₂ at 0.5 Å, AgP at 0.9 Å, AgP at 2.8 Å", "on_the_relaxed_bare_face": "each element's outermost atom lies at a depth of 0.0 Å for Ag, 0.1 Å for P and 0.2 Å for Sr", "hse06_gap_eV": 0.94, "r2scan_rvv10_gap_without_spin_orbit_coupling_eV": 0.6, "spin_orbit_coupling_included": true, "bare_ionisation_energy_eV": 3.3, "bare_electron_affinity_eV": 2.36}, "film": {"formula": "CaMg2N2", "space_group": "P-3m1", "lattice_lengths_A": [3.523, 3.523, 6.041], "face": "(10-11)", "cells_in_the_ending": 1, "outer_planes_before_relaxing": "Mg, CaN at 0.7 Å, N at 1.0 Å, Mg at 1.7 Å", "on_the_relaxed_bare_face": "each element's outermost atom lies at a depth of 0.0 Å for Mg, 0.5 Å for N and 0.6 Å for Ca", "note": "The lattice lengths are the unstrained crystal's, and the bare levels the strained film's.", "hse06_gap_eV": 3.31, "r2scan_rvv10_gap_without_spin_orbit_coupling_eV": 2.78, "spin_orbit_coupling_included": false, "bare_ionisation_energy_eV": 3.99, "bare_electron_affinity_eV": 0.68}, "fit": "4 cells of CaMg₂N₂(10-11) on 2 of SrAgP(10-12), with [01-1-1] along [1-210], in 98.6 Å² and 236 atoms; the film is strained by +2.5% and +0.9% in the plane and −1.0% along its normal", "values": {"valence_offset_eV": -1.4, "conduction_offset_eV": 0.96, "work_of_separation_J_per_m2": 0.88, "shortest_distance_across_A": 2.33, "interface_dipole_eV": -0.71, "alignment": "straddling (type I), with the lower conduction edge in SrAgP and the higher valence edge in SrAgP"}, "standard_errors": {}, "definitions": {"valence_offset_eV": "The film's valence edge less the substrate's.", "conduction_offset_eV": "The film's conduction edge less the substrate's.", "work_of_separation_J_per_m2": "The energy to part the interface into two relaxed slabs, with the film still strained.", "shortest_distance_across_A": "The shortest distance between an atom of the substrate and one of the film.", "interface_dipole_eV": "How far joining raises the film's levels against the substrate's, from where a common vacuum level puts them."}, "search": ["the learned potential PET-MAD, with D3's dispersion, relaxed 32 placings, and has a work of separation of 1.01 J/m² for this one", "SrAgP ends, before relaxing and in one cell of its face, in AgP, Sr₂ at 0.5 Å, AgP at 0.9 Å, AgP at 2.8 Å", "CaMg₂N₂ ends, before relaxing and in one cell of its face, in Mg, CaN at 0.7 Å, N at 1.0 Å, Mg at 1.7 Å"], "other_endings": [], "bonding": "shortest distance across 2.33 Å (N–Ag, the film's atom first); contacts within 1.17 times their covalent radii and 0.7 Å of both atoms' shortest: N–Ag 2.0 per nm² at 2.33–2.41 Å, Mg–P 2.0 per nm² at 2.58–2.77 Å, Mg–Ag 4.1 per nm² at 2.74–3.21 Å, Ca–P 1.0 per nm² at 2.84 Å, N–Sr 1.0 per nm² at 2.87 Å, Mg–Sr 2.0 per nm² at 3.03–3.34 Å, Ca–Sr 1.0 per nm² at 3.52 Å", "structure": {"cell_A": [[8.788, 0.0, 0.0], [0.0, 11.225, 0.0], [0.0, 0.0, 53.76]], "symbols": "Ag P Sr Sr Ag P Ag P Sr Sr Ag P Ag P Sr Sr Ag P Ag P Sr Sr Ag P Ag P Sr Sr Ag P Ag P Sr Sr Ag P Ag P Sr Sr Ag P Ag P Sr Sr Ag P Ag P Sr Sr Ag P Ag P Sr Sr Ag P Ag P Sr Sr Ag P Ag P Sr Sr Ag P Ag P Sr Sr Ag P Ag P Sr Sr Ag P Ag P Sr Sr Ag P Ag P Sr Sr Ag P Mg N Ca N Mg Mg N Ca N Mg Mg N Ca N Mg Mg N Ca N Mg Mg N Ca N Mg Mg N Ca N Mg Mg N Ca N Mg Mg N Ca N Mg Mg N Ca N Mg Mg N Ca N Mg Mg N Ca N Mg Mg N Ca N Mg Mg N Ca N Mg Mg N Ca N Mg Mg N Ca N Mg Mg N Ca N Mg Mg N Ca N Mg Mg N Ca N Mg Mg N Ca N Mg Mg N Ca N Mg Mg N Ca N Mg Mg N Ca N Mg Mg N Ca N Mg Mg N Ca N Mg Mg N Ca N Mg Mg N Ca N Mg Mg N Ca N Mg Mg N Ca N Mg", "substrate_atoms": 96, "positions_from_the_learned_potential_A": [[2.2, 1.33, 6.95], [4.4, 6.69, 6.97], [2.2, 4.59, 7.12], [4.39, 9.91, 7.36], [2.2, 7.66, 7.6], [0.0, 1.97, 7.6], [4.4, 3.76, 9.47], [2.2, 9.41, 9.55], [4.39, 6.97, 10.02], [2.2, 1.39, 10.08], [0.0, 10.21, 10.53], [2.2, 4.55, 10.5], [2.2, 6.31, 12.35], [4.39, 0.7, 12.35], [2.2, 9.55, 12.82], [4.39, 3.94, 12.82], [2.2, 1.56, 13.29], [0.0, 7.17, 13.29], [4.39, 8.89, 15.15], [2.2, 3.28, 15.15], [4.39, 0.91, 15.62], [2.2, 6.52, 15.62], [0.0, 4.14, 16.08], [2.2, 9.75, 16.08], [2.2, 0.25, 17.95], [4.39, 5.86, 17.95], [2.2, 3.49, 18.41], [4.39, 9.1, 18.41], [2.2, 6.72, 18.88], [0.0, 1.11, 18.88], [4.39, 2.83, 20.74], [2.2, 8.44, 20.74], [4.39, 6.07, 21.21], [2.2, 0.45, 21.21], [0.0, 9.3, 21.68], [2.2, 3.69, 21.68], [2.21, 5.36, 23.59], [4.39, 11.09, 23.45], [2.2, 8.58, 23.95], [4.43, 3.06, 24.1], [2.17, 0.69, 24.39], [8.79, 6.2, 24.51], [4.41, 7.95, 26.42], [2.31, 2.44, 26.33], [8.77, 11.03, 26.57], [2.24, 5.69, 26.91], [0.08, 2.79, 27.43], [2.17, 8.95, 26.87], [6.59, 1.33, 6.95], [0.0, 6.69, 6.97], [6.59, 4.59, 7.12], [8.79, 9.91, 7.36], [6.59, 7.66, 7.6], [4.4, 1.97, 7.6], [0.0, 3.76, 9.47], [6.59, 9.41, 9.55], [8.79, 6.97, 10.02], [6.59, 1.39, 10.08], [4.4, 10.21, 10.53], [6.59, 4.55, 10.5], [6.59, 6.31, 12.35], [8.79, 0.7, 12.35], [6.59, 9.55, 12.82], [8.79, 3.94, 12.82], [6.59, 1.56, 13.29], [4.39, 7.17, 13.29], [8.79, 8.89, 15.15], [6.59, 3.28, 15.15], [8.79, 0.91, 15.62], [6.59, 6.52, 15.62], [4.39, 4.14, 16.08], [6.59, 9.75, 16.08], [6.59, 0.25, 17.95], [8.79, 5.86, 17.95], [6.59, 3.49, 18.41], [8.79, 9.1, 18.41], [6.59, 6.72, 18.88], [4.39, 1.11, 18.88], [8.79, 2.83, 20.74], [6.59, 8.44, 20.74], [8.79, 6.07, 21.21], [6.59, 0.45, 21.21], [4.39, 9.3, 21.68], [6.59, 3.69, 21.68], [6.6, 5.37, 23.55], [8.77, 11.08, 23.47], [6.56, 8.59, 23.96], [8.79, 3.05, 24.08], [6.57, 0.66, 24.48], [4.41, 6.2, 24.53], [8.74, 7.94, 26.37], [6.62, 2.44, 26.4], [4.23, 11.21, 26.58], [6.69, 5.5, 26.8], [4.53, 3.07, 27.75], [6.54, 9.11, 26.9], [2.21, 1.66, 46.81], [1.85, 3.64, 46.29], [4.64, 3.52, 46.17], [0.63, 0.43, 45.85], [0.27, 2.41, 45.21], [2.27, 3.95, 44.26], [4.13, 3.14, 43.63], [4.58, 5.71, 43.4], [0.66, 2.7, 43.18], [2.51, 1.88, 42.58], [4.48, 3.39, 41.55], [4.14, 5.38, 40.92], [0.21, 2.36, 40.72], [2.87, 2.14, 40.53], [2.53, 4.14, 39.89], [4.5, 5.65, 38.86], [8.56, 2.03, 38.22], [2.43, 1.81, 38.03], [2.89, 4.4, 37.83], [4.75, 3.59, 37.2], [0.12, 2.29, 36.16], [1.98, 1.48, 35.52], [2.44, 4.07, 35.33], [5.1, 3.85, 35.14], [0.37, 0.23, 34.5], [2.34, 1.74, 33.44], [2.0, 3.74, 32.76], [4.69, 3.53, 32.62], [0.74, 0.49, 32.42], [0.37, 2.48, 31.79], [2.44, 3.98, 30.67], [4.25, 3.16, 30.03], [0.06, 0.01, 30.07], [0.7, 2.71, 29.74], [2.47, 1.79, 29.03], [0.01, 4.47, 46.81], [8.44, 6.45, 46.29], [2.44, 6.33, 46.17], [7.22, 3.24, 45.85], [6.86, 5.22, 45.21], [0.07, 6.76, 44.26], [1.93, 5.94, 43.63], [2.38, 8.52, 43.4], [7.25, 5.5, 43.18], [0.31, 4.69, 42.58], [2.28, 6.19, 41.55], [1.95, 8.19, 40.92], [6.8, 5.16, 40.72], [0.67, 4.95, 40.53], [0.34, 6.94, 39.89], [2.3, 8.45, 38.86], [6.36, 4.84, 38.22], [0.23, 4.62, 38.03], [0.69, 7.21, 37.83], [2.55, 6.39, 37.2], [6.71, 5.1, 36.16], [8.57, 4.29, 35.52], [0.25, 6.87, 35.33], [2.9, 6.66, 35.14], [6.96, 3.04, 34.5], [0.13, 4.54, 33.44], [8.6, 6.51, 32.79], [2.42, 6.29, 32.61], [7.31, 3.31, 32.4], [6.99, 5.29, 31.72], [0.18, 6.91, 30.75], [1.94, 5.92, 29.95], [6.77, 2.71, 29.78], [7.29, 5.71, 29.56], [0.28, 4.72, 29.38], [6.6, 7.28, 46.81], [6.24, 9.26, 46.29], [0.25, 9.14, 46.17], [5.02, 6.04, 45.85], [4.67, 8.03, 45.21], [6.66, 9.56, 44.26], [8.53, 8.75, 43.63], [0.18, 0.1, 43.4], [5.05, 8.31, 43.18], [6.9, 7.49, 42.58], [0.09, 9.0, 41.55], [8.54, 11.0, 40.92], [4.61, 7.97, 40.72], [7.26, 7.75, 40.53], [6.93, 9.75, 39.89], [0.1, 0.03, 38.86], [4.16, 7.64, 38.22], [6.82, 7.42, 38.03], [7.28, 10.01, 37.83], [0.35, 9.2, 37.2], [4.52, 7.91, 36.16], [6.38, 7.1, 35.52], [6.84, 9.68, 35.33], [0.71, 9.46, 35.14], [4.76, 5.85, 34.5], [6.75, 7.34, 33.47], [6.35, 9.33, 32.99], [0.36, 9.13, 32.69], [5.1, 6.06, 32.41], [4.7, 8.09, 31.93], [6.76, 9.52, 31.03], [8.63, 8.88, 30.31], [4.74, 5.96, 29.96], [5.24, 8.31, 30.0], [7.08, 7.86, 29.1], [4.41, 10.08, 46.81], [4.05, 0.84, 46.29], [6.84, 0.72, 46.17], [2.82, 8.85, 45.85], [2.47, 10.83, 45.21], [4.47, 1.14, 44.26], [6.33, 0.33, 43.63], [6.77, 2.9, 43.4], [2.86, 11.12, 43.18], [4.71, 10.3, 42.58], [6.68, 0.58, 41.55], [6.34, 2.58, 40.92], [2.41, 10.78, 40.72], [5.07, 10.56, 40.53], [4.73, 1.33, 39.89], [6.7, 2.84, 38.86], [1.97, 10.45, 38.22], [4.62, 10.23, 38.03], [5.08, 1.59, 37.83], [6.94, 0.78, 37.2], [2.32, 10.71, 36.16], [4.18, 9.9, 35.52], [4.64, 1.26, 35.33], [7.3, 1.04, 35.14], [2.57, 8.65, 34.5], [4.51, 10.19, 33.5], [4.19, 0.95, 32.82], [6.81, 0.73, 32.68], [2.87, 8.92, 32.47], [2.59, 10.88, 31.75], [4.54, 1.16, 30.75], [6.44, 0.32, 30.3], [2.38, 8.63, 29.69], [3.12, 11.16, 29.7], [5.01, 10.2, 29.34]], "relaxed_positions_A": [[2.2, 1.33, 6.95], [4.4, 6.69, 6.97], [2.2, 4.59, 7.12], [4.39, 9.91, 7.36], [2.2, 7.66, 7.6], [0.0, 1.97, 7.6], [4.4, 3.76, 9.47], [2.2, 9.41, 9.55], [4.39, 6.97, 10.02], [2.2, 1.39, 10.08], [0.0, 10.21, 10.53], [2.2, 4.55, 10.5], [2.2, 6.31, 12.35], [4.39, 0.7, 12.35], [2.2, 9.55, 12.82], [4.39, 3.94, 12.82], [2.2, 1.56, 13.29], [0.0, 7.17, 13.29], [4.39, 8.89, 15.15], [2.2, 3.28, 15.15], [4.39, 0.91, 15.62], [2.2, 6.52, 15.62], [0.0, 4.14, 16.08], [2.2, 9.75, 16.08], [2.2, 0.25, 17.95], [4.39, 5.86, 17.95], [2.2, 3.49, 18.41], [4.39, 9.1, 18.41], [2.2, 6.72, 18.88], [0.0, 1.11, 18.88], [4.39, 2.83, 20.74], [2.2, 8.44, 20.74], [4.39, 6.07, 21.21], [2.2, 0.45, 21.21], [0.0, 9.3, 21.68], [2.2, 3.69, 21.68], [2.21, 5.35, 23.59], [4.39, 11.08, 23.47], [2.2, 8.58, 23.94], [4.43, 3.05, 24.08], [2.17, 0.69, 24.4], [8.79, 6.16, 24.53], [4.41, 7.94, 26.41], [2.32, 2.44, 26.36], [8.78, 11.0, 26.57], [2.24, 5.69, 26.87], [0.08, 2.75, 27.44], [2.16, 8.93, 26.88], [6.59, 1.33, 6.95], [0.0, 6.69, 6.97], [6.59, 4.59, 7.12], [8.79, 9.91, 7.36], [6.59, 7.66, 7.6], [4.4, 1.97, 7.6], [0.0, 3.76, 9.47], [6.59, 9.41, 9.55], [8.79, 6.97, 10.02], [6.59, 1.39, 10.08], [4.4, 10.21, 10.53], [6.59, 4.55, 10.5], [6.59, 6.31, 12.35], [8.79, 0.7, 12.35], [6.59, 9.55, 12.82], [8.79, 3.94, 12.82], [6.59, 1.56, 13.29], [4.39, 7.17, 13.29], [8.79, 8.89, 15.15], [6.59, 3.28, 15.15], [8.79, 0.91, 15.62], [6.59, 6.52, 15.62], [4.39, 4.14, 16.08], [6.59, 9.75, 16.08], [6.59, 0.25, 17.95], [8.79, 5.86, 17.95], [6.59, 3.49, 18.41], [8.79, 9.1, 18.41], [6.59, 6.72, 18.88], [4.39, 1.11, 18.88], [8.79, 2.83, 20.74], [6.59, 8.44, 20.74], [8.79, 6.07, 21.21], [6.59, 0.45, 21.21], [4.39, 9.3, 21.68], [6.59, 3.69, 21.68], [6.59, 5.37, 23.55], [8.77, 11.08, 23.48], [6.56, 8.59, 23.95], [8.78, 3.03, 24.06], [6.56, 0.66, 24.5], [4.41, 6.17, 24.56], [8.73, 7.91, 26.35], [6.62, 2.44, 26.42], [4.21, 11.17, 26.59], [6.69, 5.49, 26.79], [4.53, 3.05, 27.75], [6.54, 9.1, 26.91], [2.21, 1.67, 46.83], [1.85, 3.65, 46.32], [4.64, 3.53, 46.19], [0.63, 0.43, 45.87], [0.27, 2.42, 45.24], [2.27, 3.95, 44.29], [4.13, 3.14, 43.65], [4.58, 5.71, 43.43], [0.66, 2.7, 43.2], [2.51, 1.89, 42.6], [4.48, 3.39, 41.58], [4.15, 5.39, 40.94], [0.21, 2.36, 40.75], [2.87, 2.14, 40.55], [2.53, 4.14, 39.92], [4.5, 5.65, 38.88], [8.56, 2.03, 38.24], [2.43, 1.81, 38.05], [2.89, 4.4, 37.86], [4.75, 3.59, 37.22], [0.13, 2.3, 36.18], [1.99, 1.49, 35.54], [2.45, 4.07, 35.35], [5.1, 3.86, 35.16], [0.37, 0.24, 34.52], [2.34, 1.74, 33.46], [2.01, 3.74, 32.79], [4.69, 3.53, 32.63], [0.74, 0.49, 32.43], [0.37, 2.48, 31.8], [2.44, 3.97, 30.69], [4.27, 3.17, 30.06], [0.07, 0.02, 30.08], [0.72, 2.72, 29.76], [2.47, 1.79, 29.05], [0.02, 4.47, 46.83], [8.44, 6.45, 46.32], [2.44, 6.33, 46.19], [7.22, 3.24, 45.87], [6.87, 5.22, 45.24], [0.08, 6.76, 44.29], [1.94, 5.95, 43.65], [2.38, 8.52, 43.43], [7.25, 5.51, 43.2], [0.32, 4.69, 42.6], [2.29, 6.2, 41.58], [1.95, 8.19, 40.94], [6.81, 5.17, 40.75], [0.68, 4.95, 40.55], [0.34, 6.95, 39.92], [2.3, 8.46, 38.88], [6.36, 4.84, 38.24], [0.23, 4.62, 38.05], [0.69, 7.21, 37.86], [2.55, 6.4, 37.22], [6.72, 5.1, 36.18], [8.58, 4.29, 35.54], [0.25, 6.88, 35.35], [2.91, 6.66, 35.16], [6.96, 3.04, 34.52], [0.13, 4.54, 33.46], [8.6, 6.52, 32.81], [2.42, 6.28, 32.62], [7.31, 3.31, 32.43], [6.99, 5.28, 31.73], [0.17, 6.92, 30.76], [1.95, 5.93, 30.0], [6.76, 2.7, 29.76], [7.31, 5.72, 29.58], [0.29, 4.72, 29.4], [6.61, 7.28, 46.83], [6.25, 9.26, 46.32], [0.25, 9.14, 46.19], [5.02, 6.05, 45.87], [4.67, 8.03, 45.24], [6.67, 9.57, 44.29], [8.53, 8.75, 43.65], [0.18, 0.1, 43.43], [5.05, 8.31, 43.2], [6.91, 7.5, 42.6], [0.09, 9.0, 41.58], [8.54, 11.0, 40.94], [4.61, 7.97, 40.75], [7.27, 7.76, 40.55], [6.93, 9.75, 39.92], [0.11, 0.04, 38.88], [4.17, 7.65, 38.24], [6.82, 7.43, 38.05], [7.28, 10.02, 37.86], [0.36, 9.2, 37.22], [4.52, 7.91, 36.18], [6.38, 7.1, 35.54], [6.84, 9.68, 35.35], [0.71, 9.47, 35.16], [4.77, 5.85, 34.52], [6.75, 7.34, 33.48], [6.37, 9.34, 33.02], [0.36, 9.13, 32.7], [5.1, 6.06, 32.44], [4.7, 8.09, 31.94], [6.76, 9.52, 31.05], [8.63, 8.89, 30.33], [4.74, 5.95, 29.96], [5.24, 8.32, 30.02], [7.08, 7.87, 29.1], [4.41, 10.09, 46.83], [4.05, 0.84, 46.32], [6.84, 0.72, 46.19], [2.83, 8.85, 45.87], [2.47, 10.84, 45.24], [4.47, 1.15, 44.29], [6.33, 0.34, 43.65], [6.78, 2.91, 43.43], [2.86, 11.12, 43.2], [4.71, 10.3, 42.6], [6.68, 0.59, 41.58], [6.34, 2.58, 40.94], [2.41, 10.78, 40.75], [5.07, 10.56, 40.55], [4.73, 1.33, 39.92], [6.7, 2.84, 38.88], [1.97, 10.45, 38.24], [4.63, 10.23, 38.05], [5.09, 1.6, 37.86], [6.95, 0.79, 37.22], [2.32, 10.72, 36.18], [4.18, 9.91, 35.54], [4.64, 1.27, 35.35], [7.3, 1.05, 35.16], [2.57, 8.66, 34.52], [4.51, 10.19, 33.51], [4.2, 0.96, 32.85], [6.81, 0.73, 32.7], [2.88, 8.92, 32.49], [2.6, 10.88, 31.76], [4.54, 1.17, 30.77], [6.45, 0.33, 30.33], [2.38, 8.64, 29.69], [3.14, 11.16, 29.73], [5.03, 10.21, 29.35]], "largest_force_eV_per_A": 0.07}, "run_times": ["structure search with the learned potential PET-MAD and D3 (236 atoms): 374 s on 16 vCPUs (AMD EPYC).", "r²SCAN+rVV10 potentials and edges of a bulk crystal in our DFT code, 2 runs (5 to 6 atoms): 4 to 5 s each on 16 vCPUs (AMD EPYC).", "HSE06 band edges of a bulk crystal in our DFT code, 2 runs (5 to 6 atoms): 5 to 20 s each on 16 vCPUs (AMD EPYC, Intel Xeon).", "r²SCAN+rVV10 relaxation of a slab in our DFT code, 3 runs (96 to 236 atoms): 123 to 1,092 s each on 16 vCPUs (Intel Xeon).", "r²SCAN+rVV10 single point of a slab in our DFT code, 3 runs (96 to 236 atoms): 94 to 565 s each on 16 vCPUs (Intel Xeon)."]}